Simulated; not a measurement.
{"series": "Single impacts of Ar on fluorinated monoclinic HfO₂(-111), with 18.3 F per nm², at 75° from the normal, aimed at point 2 of an evenly scattered sequence", "what_changes": "the impact's energy", "about": "These values are gathered from the members' own records, and the series may have further members that aren't given here. A pair of members is compared in the methods that have both. The methods disagree on it if two put it in opposite orders, each by more than any stated margin, and it's otherwise too close to tell if one is within that margin. Signs are counted likewise. A percentage is null where the mean size is within the margin. Agreement between methods doesn't show that they're right.", "quantities": [{"quantity": "the share of its energy that the projectile takes away, in %", "methods_and_checks": ["Each value is from one trajectory of a neutral atom into a slab at rest, by Born–Oppenheimer dynamics in VASP in the functional that is named. It hasn't been checked against measurements. The periodic cells are small, which can change what leaves and the damage. Such cells were tested against much larger ones with Ar, on a learned potential. Where either cell lost an atom off its top, both lost as many in about 70%. The counts of broken bonds differed by 28% of their mean. Bonds are judged by distance."], "members": [{"member": "25 eV", "note": "In r²SCAN: The Ar is reflected, and keeps 15.25 eV (61.0% of its energy). Nothing else leaves within 240 fs. Once relaxed, atoms of the slab that have moved by over 1 Å: 2 F (the deepest began 1.2 Å above the host's top). The furthest move is 1.06 Å. Bonds between its remaining atoms that are broken: 2 Hf–O and 2 Hf–F. New ones: 1 Hf–F (2.28 Å).", "r²SCAN": 61.0}, {"member": "50 eV", "note": "In r²SCAN: The Ar is reflected, and keeps 29.72 eV (59.4% of its energy). Nothing else leaves within 406 fs. Once relaxed, atoms of the slab that have moved by over 1 Å: 1 F (it began 1.2 Å above the host's top). The furthest move is 2.99 Å. Bonds between its remaining atoms that are broken: 1 Hf–F. New ones: 2 Hf–F and 1 Hf–O (2.10 to 2.87 Å).", "r²SCAN": 59.4}]}, {"quantity": "the projectile's greatest depth beneath the host's highest atom, in Å", "methods_and_checks": ["Each value is from one trajectory of a neutral atom into a slab at rest, by Born–Oppenheimer dynamics in VASP in the functional that is named. It hasn't been checked against measurements."], "members": [{"member": "25 eV", "r²SCAN": -3.02}, {"member": "50 eV", "r²SCAN": -2.83}]}, {"quantity": "the greatest kinetic energy of any of the slab's atoms, in eV", "methods_and_checks": ["Each value is from one trajectory of a neutral atom into a slab at rest, by Born–Oppenheimer dynamics in VASP in the functional that is named. It hasn't been checked against measurements."], "members": [{"member": "25 eV", "r²SCAN": 7.09}, {"member": "50 eV", "r²SCAN": 16.18}]}, {"quantity": "the potential energy at the step with the greatest force on the projectile, in eV", "methods_and_checks": ["Single points in VASP on structures from one r²SCAN trajectory for each member, counted from the slab at rest and the projectile far away. All the methods share those structures, and what an impact leaves is partly chance, so their agreement doesn't make a jump between members a trend. No such energy has been checked against a measurement."], "members": [{"member": "25 eV", "r²SCAN": 5.24, "r²SCAN+rVV10": 5.11, "PBEsol": 4.93, "RPBE": 5.64}, {"member": "50 eV", "r²SCAN": 10.91, "r²SCAN+rVV10": 10.78, "PBEsol": 10.32, "RPBE": 11.23}], "agreement": {"margin": 0.2, "all methods": {"on_each_member's_sign": {"agree": 2, "disagree": 0}, "on_each_pair's_order": {"agree": 1, "disagree": 0}}, "r²SCAN+rVV10 against r²SCAN": {"on_each_member's_sign": {"agree": 2, "disagree": 0}, "on_each_pair's_order": {"agree": 1, "disagree": 0}, "mean_difference": -0.13, "mean_absolute_difference_as_percent_of_the_mean_size": 1.6, "mean_absolute_difference_in_changes_between_members_as_percent_of_their_mean_size": 0.0}, "PBEsol against r²SCAN": {"on_each_member's_sign": {"agree": 2, "disagree": 0}, "on_each_pair's_order": {"agree": 1, "disagree": 0}, "mean_difference": -0.45, "mean_absolute_difference_as_percent_of_the_mean_size": 5.6, "mean_absolute_difference_in_changes_between_members_as_percent_of_their_mean_size": 4.9}, "RPBE against r²SCAN": {"on_each_member's_sign": {"agree": 2, "disagree": 0}, "on_each_pair's_order": {"agree": 1, "disagree": 0}, "mean_difference": 0.36, "mean_absolute_difference_as_percent_of_the_mean_size": 4.5, "mean_absolute_difference_in_changes_between_members_as_percent_of_their_mean_size": 1.4}}}, {"quantity": "the lasting energy of the relaxed slab and of all that left it, in eV", "methods_and_checks": ["Single points in VASP on structures from one r²SCAN trajectory for each member, counted from the slab at rest and the projectile far away. All the methods share those structures, and what an impact leaves is partly chance, so their agreement doesn't make a jump between members a trend. No such energy has been checked against a measurement. The periodic cells are small, which can change what leaves and the damage. Such cells were tested against much larger ones with Ar, on a learned potential. Where either cell lost an atom off its top, both lost as many in about 70%. The counts of broken bonds differed by 28% of their mean. Bonds are judged by distance."], "members": [{"member": "25 eV", "r²SCAN": 0.3, "r²SCAN+rVV10": 0.4, "PBEsol": 0.35, "RPBE": -0.14}, {"member": "50 eV", "r²SCAN": 1.37, "r²SCAN+rVV10": 1.43, "PBEsol": 1.27, "RPBE": 1.02}], "agreement": {"margin": 0.3, "all methods": {"on_each_member's_sign": {"agree": 1, "disagree": 0, "too_close_to_tell": 1}, "on_each_pair's_order": {"agree": 1, "disagree": 0}}, "r²SCAN+rVV10 against r²SCAN": {"on_each_member's_sign": {"agree": 1, "disagree": 0, "too_close_to_tell": 1}, "on_each_pair's_order": {"agree": 1, "disagree": 0}, "mean_difference": 0.08, "mean_absolute_difference_as_percent_of_the_mean_size": 9.6, "mean_absolute_difference_in_changes_between_members_as_percent_of_their_mean_size": 3.7}, "PBEsol against r²SCAN": {"on_each_member's_sign": {"agree": 1, "disagree": 0, "too_close_to_tell": 1}, "on_each_pair's_order": {"agree": 1, "disagree": 0}, "mean_difference": -0.025, "mean_absolute_difference_as_percent_of_the_mean_size": 9.0, "mean_absolute_difference_in_changes_between_members_as_percent_of_their_mean_size": 14.0}, "RPBE against r²SCAN": {"on_each_member's_sign": {"agree": 1, "disagree": 0, "too_close_to_tell": 1}, "on_each_pair's_order": {"agree": 1, "disagree": 0}, "mean_difference": -0.395, "mean_absolute_difference_as_percent_of_the_mean_size": 47.3, "mean_absolute_difference_in_changes_between_members_as_percent_of_their_mean_size": 8.4}}}]}